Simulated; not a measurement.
{"formula": "Ba4LaRu3O12", "space_group": "Cm", "property": "magnetic ordering temperature, exchange couplings and magnons", "method": {"name": "r²SCAN linear response, with a classical Monte Carlo", "program": "The DFT code and UppASD 6.0.2"}, "notes": ["These values belong to the calculated collinear order, which may well not be the real one, and another order would have others.", "The spins are turned slightly, with all the electrons free to relax, and the energy is mapped on E = −Σ J e·e over pairs of unit vectors, so a positive J favours parallel spins.", "The model leaves out anisotropy, which can hold a collinear order against a small gain.", "The Curie–Weiss temperature is much rougher than an ordering temperature, and can have the wrong sign where couplings compete.", "A coupling's neighbours are the number of such pairs that an atom of its first site has, on average.", "An element's sites are numbered as they come in the structure.", "The remaining notes are on the crystal's structure and ground state.", "The crystal's structure is within 0.1 Å of space group C2/m.", "r²SCAN can choose the wrong magnetic order, or give one to a crystal that really has none."], "caution": "Some of these results are doubtful; see the notes after them.", "values": {"neel_temperature_K": null, "mean_field_temperature_K": null, "curie_weiss_temperature_K": -326, "model_keeps_the_order": false, "magnon_bandwidth_meV": null, "mean_spins_with_what_they_induce_μB": {"Ru2": 1.09, "Ru1": 2.36, "Ru3": 2.45}, "chief_couplings": [{"pair": "Ru2–Ru1", "distance_Å": 2.51, "neighbours": 1, "spins": "parallel", "J_meV": -0.9}, {"pair": "Ru2–Ru3", "distance_Å": 2.54, "neighbours": 1, "spins": "opposed", "J_meV": -10.2}, {"pair": "Ru1–Ru3", "distance_Å": 5.05, "neighbours": 1, "spins": "opposed", "J_meV": -69.1}, {"pair": "Ru1–Ru3", "distance_Å": 5.97, "neighbours": 2, "spins": "parallel", "J_meV": -2.7}, {"pair": "Ru1–Ru3", "distance_Å": 6.07, "neighbours": 1, "spins": "opposed", "J_meV": -3.5}, {"pair": "Ru1–Ru1", "distance_Å": 5.96, "neighbours": 4, "spins": "opposed", "J_meV": -1.8}, {"pair": "Ru3–Ru3", "distance_Å": 5.96, "neighbours": 4, "spins": "opposed", "J_meV": -2.0}]}, "structure": {"cell": {"a": 10.336, "b": 5.917, "c": 10.476, "beta": 107.95}, "sites": [["Ba", "2a", 0, 0, 0], ["Ba", "2a", 0.1516, 0, 0.4366], ["Ba", "2a", 0.4089, 0, 0.2294], ["Ba", "2a", 0.5641, 0, 0.6689], ["La", "2a", 0.2819, 0, 0.8345], ["Ru", "2a", 0.6879, 0, 0.0814], ["Ru", "2a", 0.7809, 0, 0.333], ["Ru", "2a", 0.8761, 0, 0.5871], ["O", "2a", 0.0688, 0, 0.6703], ["O", "2a", 0.4951, 0, 0.9989], ["O", "2a", 0.6772, 0, 0.4716], ["O", "2a", 0.8869, 0, 0.1966], ["O", "4b", 0.1625, 0.2635, 0.2163], ["O", "4b", 0.217, 0.2687, 0.9659], ["O", "4b", 0.3473, 0.2685, 0.7018], ["O", "4b", 0.402, 0.2685, 0.4513]], "relaxed_in": "r²SCAN", "starting_structure": "a guess, made by putting other elements into another crystal's structure, and relaxing or resizing it with learned potentials"}, "ground_state": {"method": "r²SCAN", "program": "dft", "energy_above_hull_meV_per_atom": 5, "magnetic_order": "antiferromagnetic", "kind_of_order_is_decided_in_this_method": false}, "notes_on_the_results": {"notes": ["In this calculation it is an insulator, with a gap of 0.48 eV. That is judged on a k-mesh, between whose points so narrow a gap may close. The moments on O5 (0.12 μB), O7 (0.16 μB), O6 (0.14 μB), O1 (0.14 μB) and O2 (0.15 μB) count as induced, and not as spins. Induced moments are by Hirshfeld's partitioning.", "All of one atom's couplings add up to: Ru2 +7.34, Ru1 +70.6, Ru3 +80.7 meV. In such a sum each counts as positive where it favours this order. The model fades them out between 7 and 14 Å, and each sum is of the faded ones, though the chief couplings are given whole. In the model, parallel spins lie 60 meV per spin above this order, with the structure held.", "Cooled in UppASD, the model ends in a spiral or canted state, 2.6 meV per spin below this order. That gain is 8.9% of the cooled state's energy. In that state the Ru3–Ru3 pairs at 5.96 Å that are opposed in this order have a mean cosine of 0.00, and the Ru1–Ru3 pairs at 5.97 Å that are parallel in this order have a mean cosine of 0.00.", "In a classical Monte Carlo (UppASD) the cooled state orders at 28 K, against 300 K in mean field. Since that state isn't the collinear order that was calculated, neither of its temperatures is given as a value. Couplings from small turns may not hold so far from the calculated order, so they suggest only that turning some spins would lower it.", "The response is on a k-mesh of 54 points, with a smearing of 0.05 eV.", "With the same couplings, quantum spins that all had one S would have mean-field and Curie–Weiss temperatures (S + 1)/S times as large as these classical ones. But the model's moments differ in size, and if the real spins do too, no such factor holds.", "The remaining notes are on the crystal's structure and ground state.", "The crystal's relaxation began in space group R-3m with 20 atoms in the primitive cell, and didn't keep that symmetry.", "The magnetic order is undecided, since the lowest states are too close to rank with confidence.", "The gap depends on the order: in r²SCAN and on the same k-points, another state, with a net moment of 1.0 μB per formula unit, has a gap that is 0.07 eV narrower.", "Without a U, the gap in r²SCAN of a compound with moments on an open d shell can be several times too narrow.", "The ground state leaves out spin–orbit coupling, which is strong on Ru, and can change or remove the moments, and with them the order and any gap."]}, "run_times": {"this_property": ["r²SCAN single point (40 atoms, 32 k-points, spin-polarised, light settings): 21 s on 16 vCPUs (Intel Xeon).", "r²SCAN single point with exchange couplings (40 atoms, 54 k-points, spin-polarised): 21 min on 16 vCPUs (Intel Xeon).", "UppASD, classical Heisenberg Monte Carlo temperature scan with the model's ground state (6 spins and 336 couplings per cell, supercells of some thousands of spins): 7.5 min on 2 vCPUs (AMD EPYC).", "Together these used 5.9 vCPU-hours."]}}